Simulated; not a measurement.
{"material": "amorphous Si₅₃Mg₃₀Sc₁₇ oxide", "family": "silicate, aluminate and oxynitride glasses", "design": {"Al": 0, "Mg": 30, "Sr": 0, "La": 0, "Y": 0, "Sc": 17, "Ta": 0, "Ti": 0, "nitrogen": 0}, "nominal_atomic_percent": {"Si": 20.27, "Mg": 11.47, "Sc": 6.5, "O": 61.76}, "method": "One small cell of this glass, which a learned potential quenched from the melt. r²SCAN in the DFT code relaxed the atoms without spin, in a cell whose volume the potential had set, and HSE06 was run on the result. A gap lies between a cell's highest filled and lowest empty levels at Γ, so tail and defect states count. The formation energy is from the elements' crystals and O₂ and N₂ molecules, with no correction. The quench is many orders of magnitude faster than any real melt's, and the glass has no hydrogen or pores, so a deposited film may be denser or lighter. This composition may crystallise or unmix when it is really melted.", "check_against_measurements": "None of these values has been checked against measurements.", "atoms_in_the_cell": {"Mg": 9, "O": 47, "Sc": 4, "Si": 16}, "shows_crystalline_order": false, "formation_energy_ev_per_atom": -3.016, "r2scan_gap_ev": 4.604, "hse06_gap_ev": 5.762, "relaxation": {"converged": true, "steps": 7, "energy_change_ev": -0.091, "largest_force_left_ev_per_angstrom": 0.027}, "structure_from_the_learned_potential": {"cubic_cell_side_angstrom": 9.959, "positions_angstrom": {"Mg": [[8.927, 4.953, 6.54], [9.442, 9.954, 9.891], [1.182, 5.27, 8.475], [1.982, 2.203, 0.571], [1.954, 6.196, 4.849], [2.173, 1.815, 3.66], [0.943, 9.158, 2.541], [6.576, 8.465, 7.655], [3.553, 6.643, 7.539]], "O": [[2.356, 6.916, 9.062], [4.794, 4.637, 9.034], [0.431, 1.127, 6.607], [5.472, 6.829, 7.893], [3.814, 2.223, 9.717], [0.049, 3.658, 7.528], [8.039, 7.263, 3.368], [4.094, 9.123, 3.767], [9.703, 6.399, 7.646], [1.723, 4.28, 0.129], [6.67, 2.089, 2.735], [9.846, 0.741, 1.889], [0.59, 1.567, 9.218], [6.904, 2.733, 5.321], [2.525, 3.137, 4.926], [8.654, 8.906, 8.34], [9.752, 5.54, 4.823], [2.388, 2.456, 7.517], [2.571, 5.049, 6.799], [0.607, 8.508, 6.388], [5.24, 4.578, 4.432], [7.56, 0.29, 4.47], [3.176, 8.237, 1.37], [7.485, 0.712, 0.525], [9.023, 2.425, 3.841], [5.417, 8.953, 5.981], [2.775, 0.762, 2.104], [6.939, 8.115, 0.562], [6.663, 4.71, 6.923], [3.274, 7.41, 5.708], [3.035, 5.502, 3.237], [0.759, 8.559, 0.592], [7.264, 5.521, 9.482], [9.405, 5.586, 2.086], [6.247, 2.949, 0.244], [7.944, 7.759, 6.239], [5.67, 5.998, 2.306], [5.63, 9.803, 8.824], [5.239, 9.886, 1.544], [4.593, 3.174, 6.579], [0.862, 7.348, 3.421], [1.168, 2.987, 2.367], [2.766, 9.52, 9.034], [8.651, 2.96, 1.278], [2.937, 9.942, 6.187], [4.301, 3.862, 1.769], [1.252, 0.163, 4.293]], "Sc": [[3.881, 0.846, 8.213], [7.38, 6.366, 1.35], [6.996, 8.456, 4.655], [1.467, 5.014, 1.83]], "Si": [[2.975, 3.519, 6.385], [4.719, 3.472, 0.225], [4.576, 5.025, 2.953], [7.241, 2.188, 1.214], [6.274, 9.542, 0.348], [0.734, 2.235, 7.771], [9.458, 6.45, 3.501], [9.272, 7.9, 7.234], [3.923, 8.83, 5.374], [9.668, 2.256, 2.355], [7.525, 1.84, 4.119], [5.83, 3.837, 5.751], [3.823, 9.505, 2.183], [2.221, 8.28, 9.933], [1.242, 9.907, 5.868], [6.111, 5.438, 8.396]]}}, "structure_relaxed_by_dft": {"cubic_cell_side_angstrom": 9.959, "positions_angstrom": {"Mg": [[8.955, 4.967, 6.52], [9.451, 0.004, 9.893], [1.164, 5.293, 8.481], [1.972, 2.267, 0.559], [1.959, 6.202, 4.831], [2.173, 1.784, 3.663], [0.9, 9.15, 2.552], [6.577, 8.465, 7.663], [3.553, 6.642, 7.511]], "O": [[2.341, 6.946, 9.016], [4.799, 4.632, 9.05], [0.441, 1.127, 6.633], [5.463, 6.831, 7.901], [3.817, 2.221, 9.743], [0.06, 3.672, 7.527], [8.082, 7.318, 3.354], [4.064, 9.104, 3.742], [9.682, 6.411, 7.654], [1.716, 4.327, 0.154], [6.692, 2.061, 2.758], [9.794, 0.717, 1.914], [0.578, 1.595, 9.244], [6.906, 2.712, 5.339], [2.51, 3.093, 4.95], [8.659, 8.921, 8.34], [9.756, 5.562, 4.806], [2.389, 2.462, 7.56], [2.575, 5.037, 6.786], [0.606, 8.512, 6.39], [5.225, 4.547, 4.44], [7.608, 0.284, 4.491], [3.205, 8.213, 1.328], [7.48, 0.709, 0.522], [9.036, 2.431, 3.861], [5.423, 8.946, 5.942], [2.735, 0.729, 2.092], [6.933, 8.124, 0.54], [6.643, 4.72, 6.91], [3.271, 7.408, 5.685], [3.051, 5.508, 3.221], [0.772, 8.569, 0.581], [7.278, 5.53, 9.458], [9.401, 5.609, 2.07], [6.255, 2.962, 0.279], [7.94, 7.762, 6.246], [5.721, 5.957, 2.317], [5.619, 9.807, 8.822], [5.232, 9.901, 1.536], [4.583, 3.14, 6.585], [0.9, 7.319, 3.377], [1.159, 2.964, 2.359], [2.759, 9.549, 9.031], [8.653, 2.948, 1.295], [2.944, 9.947, 6.176], [4.292, 3.856, 1.777], [1.22, 0.157, 4.295]], "Sc": [[3.875, 0.853, 8.226], [7.399, 6.376, 1.326], [7.033, 8.453, 4.657], [1.45, 5.016, 1.864]], "Si": [[2.963, 3.501, 6.395], [4.727, 3.47, 0.244], [4.584, 5.018, 2.952], [7.242, 2.174, 1.229], [6.268, 9.548, 0.345], [0.73, 2.243, 7.782], [9.473, 6.467, 3.485], [9.273, 7.917, 7.24], [3.922, 8.83, 5.355], [9.66, 2.24, 2.367], [7.55, 1.83, 4.139], [5.816, 3.817, 5.764], [3.804, 9.486, 2.155], [2.228, 8.28, 9.919], [1.239, 9.909, 5.871], [6.1, 5.438, 8.402]]}}, "run_times": ["a learned potential's quench at 7 K/ps in LAMMPS, 4 melts to a run, 4 runs (400 atoms): 4,055 to 4,276 s each on 4 vCPUs (AMD EPYC).", "a learned potential's quench of 6 small cells in LAMMPS (81 atoms): 351 s on 4 vCPUs (AMD EPYC).", "r²SCAN relaxation, 6 runs (76 to 81 atoms): 28 to 47 s each on 16 vCPUs (Intel Xeon).", "r²SCAN single point, 6 runs (76 to 81 atoms): 7 to 19 s each on 16 vCPUs (Intel Xeon).", "HSE06 single point, 6 runs (76 to 81 atoms): 15 to 30 s each on 16 vCPUs (Intel Xeon)."]}